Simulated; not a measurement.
{"material": "P2₁3 PtAl(100) on Fm-3m RbI(100)", "family": "metals on semiconductors and insulators", "design": {"substrate": "RbI", "film": "PtAl", "fit": 1}, "method": "One abrupt interface between two stoichiometric slabs in vacuum, at 0 K, with the film strained to the substrate. Indices are on the axes of each space group's standard setting. Each crystal was relaxed beforehand in r²SCAN+rVV10 in VASP. The learned potential PET-MAD ranked its faces and endings, and with D3 chose the arrangement, and but for magnetic metals and some other magnets set the film's thinning and inner displacements and each slab's far face, which DFT holds as they are. r²SCAN+rVV10 in our DFT code (PAW, 480 eV, dipole correction) relaxed up to 6 Å on each side of the interface, and the same atoms of each slab alone, for up to three pairs of endings. The values are those of the pair with the highest work of separation less the cost of its two cuts, which is the potential's less what the bare slabs gain in DFT. Band edges are those of the unstrained bulk crystals in HSE06, plus any spin–orbit shift from r²SCAN in VASP, lined up by the atoms' potentials in each slab's middle, and followed to the interface along any field there.", "check_against_measurements": {"summary": "The barriers were compared with published measurements on 249 pairs, whatever face was measured and with a pair's two barriers related by its measured gap, and were 0.45 eV off for electrons and 0.53 for holes (root mean square), with the largest misses on wide gaps. Their differences between two substrates under one metal beat predicting none, though for electrons only narrowly without the gaps of over 5 eV, but those between two metals on one substrate didn't: they were 0.44 eV off against 0.38, though 70% of those measured at 0.2 eV or more had the right sign. The works were compared with those of 62 pairs, mostly from liquid drops on ceramics or glass and then raised by 28% (the median by which the solid metals' calculated surface energies exceed their liquids' measured surface tensions), and were 0.76 J/m² too high on average, most of all on nitrides, SiC and diamond, and their differences were worse than predicting none (1.04 against 0.54 J/m²). The dipole is unchecked. Where two metals' barriers were calculated to differ by 0.65 eV or more, the measured difference was typically a third of that, so a ranking of metals is the calculation's, and may not hold in real contacts. The 25 electron barriers that were calculated at 0.6 eV or less, with 1.5 eV or more for holes, were 0.5 eV too low on average. About a fifth of the library was added after this comparison: most of its magnets, ordered alloys and semimetals, every crystal of over 24 atoms, and those with Pr, Nd or a noble gas. Eleven electron barriers with those metals, seven of them Cr's, were then 0.77 eV off, or 0.43 without Cr on BN, which was 2.2 eV too low. Three more were stopped unfinished.", "properties": {"electron barrier": {"bar": "missed, with an error in a change of substrate of 0.63 eV, against a bar of 0.40 and 1.31 for predicting no change", "least_change_taken_as_resolved": "0.65 eV"}, "hole barrier": {"bar": "missed, with an error in a change of substrate of 0.80 eV, against a bar of 0.40 and 1.71 for predicting no change", "least_change_taken_as_resolved": "0.8 eV"}}, "failed": {"a barrier's change between two metals on one substrate": "an error of 0.44 eV, against a bar of 0.40 and 0.38 for predicting no change", "work of separation": "an error in a change of 1.04 J/m², against a bar of 0.45 and 0.54 for predicting no change"}}, "known_limit": "Against measurements of liquid metals on crystals with a gap, this method's works of separation did worse than predicting no change. They are those of ideal, clean faces, and can be many times the measured ones, above all on diamond, SiC and nitrides. Our DFT code often warns that a k-mesh, which is shifted off Γ, lacks the crystal's symmetry. For 107 bulk crystals with that warning, the HSE06 gaps were within 0.1 eV of VASP's. Its effect on the slabs is untested.", "warnings": ["Nothing tests how far the two crystals would react in time, or whether this interface could be grown. Other faces, endings or oxygen contents can give very different values."], "substrate": {"formula": "RbI", "space_group": "Fm-3m", "lattice_lengths_A": [7.315, 7.315, 7.315], "face": "(100)", "cells_in_the_ending": 1, "outer_planes_before_relaxing": "RbI, RbI at 3.7 Å", "on_the_relaxed_bare_face": "each element's outermost atom lies at a depth of 0.0 Å for I and 0.0 Å for Rb", "hse06_gap_eV": 4.61, "r2scan_rvv10_gap_without_spin_orbit_coupling_eV": 4.42, "spin_orbit_coupling_included": true, "bare_ionisation_energy_eV": 5.91, "bare_electron_affinity_eV": 1.3}, "film": {"formula": "PtAl", "space_group": "P2_13", "lattice_lengths_A": [4.869, 4.869, 4.869], "face": "(100)", "cells_in_the_ending": 1, "outer_planes_before_relaxing": "PtAl, PtAl at 0.9 Å, PtAl at 2.4 Å", "on_the_relaxed_bare_face": "each element's outermost atom lies at a depth of 0.0 Å for Al and 0.0 Å for Pt", "note": "The lattice lengths are the unstrained crystal's, and the bare levels the strained film's.", "bare_work_function_eV": 4.65}, "fit": "5 cells of PtAl(100) on 4 of RbI(100), with [02-1] along [011], in 107.0 Å² and 140 atoms; the film is strained by −5.0% and −5.0% in the plane and +5.8% along its normal", "values": {"electron_barrier_eV": 1.92, "hole_barrier_eV": 2.69, "work_of_separation_J_per_m2": 0.43, "shortest_distance_across_A": 2.97, "interface_dipole_eV": 1.44}, "standard_errors": {}, "definitions": {"electron_barrier_eV": "The substrate's conduction edge less the Fermi level.", "hole_barrier_eV": "The Fermi level less the substrate's valence edge.", "work_of_separation_J_per_m2": "The energy to part the interface into two relaxed slabs, with the film still strained.", "shortest_distance_across_A": "The shortest distance between an atom of the substrate and one of the film.", "interface_dipole_eV": "How far joining raises the film's levels against the substrate's, from where a common vacuum level puts them."}, "search": ["the learned potential PET-MAD, with D3's dispersion, relaxed 32 placings, and has a work of separation of 0.47 J/m² for this one", "RbI ends, before relaxing and in one cell of its face, in RbI, RbI at 3.7 Å", "PtAl ends, before relaxing and in one cell of its face, in PtAl, PtAl at 0.9 Å, PtAl at 2.4 Å", "PtAl is chiral, and the search may have laid it in either hand"], "other_endings": [], "bonding": "shortest distance across 2.97 Å (Pt–I, the film's atom first); contacts within 1.17 times their covalent radii and 0.7 Å of both atoms' shortest: Pt–I 1.9 per nm² at 2.97–3.02 Å, Al–I 0.9 per nm² at 3.02 Å, Pt–Rb 4.7 per nm² at 3.33–4.03 Å, Al–Rb 4.7 per nm² at 3.52–3.95 Å", "structure": {"cell_A": [[10.345, 0.0, 0.0], [0.0, 10.345, 0.0], [0.0, 0.0, 43.2]], "symbols": "Rb I Rb I Rb I Rb I Rb I Rb I Rb I Rb I Rb I Rb I Rb I Rb I Rb I Rb I Rb I Rb I Rb I Rb I Rb I Rb I Pt Al Al Pt Pt Al Al Pt Pt Al Al Pt Pt Al Al Pt Pt Al Al Pt Pt Al Al Pt Pt Al Al Pt Pt Al Al Pt Pt Al Al Pt Pt Al Al Pt Pt Al Al Pt Pt Al Al Pt Pt Al Al Pt Pt Al Al Pt Pt Al Al Pt Pt Al Al Pt Pt Al Al Pt Pt Al Al Pt Pt Al Al Pt Pt Al Al Pt Pt Al Al Pt Pt Al Al Pt Pt Al Al Pt Pt Al Al Pt Pt Al Al Pt", "substrate_atoms": 40, "positions_from_the_learned_potential_A": [[0.0, 0.0, 7.14], [2.59, 2.59, 7.11], [2.6, 2.6, 10.78], [5.17, 0.0, 10.78], [0.0, 0.0, 14.44], [2.59, 2.59, 14.44], [2.58, 2.53, 18.14], [10.28, 0.01, 18.08], [10.21, 0.06, 21.66], [2.6, 2.38, 21.96], [0.0, 5.18, 7.14], [2.59, 7.76, 7.11], [2.6, 7.77, 10.78], [5.17, 5.17, 10.78], [0.0, 5.17, 14.44], [2.59, 7.76, 14.44], [2.58, 7.78, 18.03], [0.0, 5.13, 18.07], [0.13, 5.23, 21.63], [2.53, 7.83, 21.56], [5.17, 0.0, 7.14], [7.76, 2.59, 7.11], [7.77, 2.6, 10.78], [10.34, 0.0, 10.78], [5.17, 0.0, 14.44], [7.76, 2.59, 14.44], [7.73, 2.61, 18.13], [5.2, 0.0, 18.16], [5.21, 10.17, 21.86], [7.75, 2.8, 22.0], [5.17, 5.18, 7.14], [7.76, 7.76, 7.11], [7.77, 7.77, 10.78], [10.34, 5.17, 10.78], [5.17, 5.17, 14.44], [7.76, 7.76, 14.44], [7.73, 7.71, 18.06], [5.12, 5.14, 18.16], [5.04, 5.15, 21.86], [7.73, 7.61, 21.73], [1.99, 7.74, 36.06], [9.86, 7.54, 36.09], [0.95, 9.76, 35.17], [0.53, 5.43, 35.07], [2.91, 9.23, 33.47], [1.29, 7.36, 33.58], [3.97, 7.2, 32.52], [0.24, 9.44, 32.53], [2.02, 7.74, 30.97], [9.86, 7.55, 30.97], [0.98, 9.79, 29.97], [0.56, 5.46, 29.97], [2.93, 9.25, 28.4], [1.3, 7.36, 28.44], [3.97, 7.19, 27.37], [0.22, 9.44, 27.49], [1.97, 7.74, 25.93], [9.78, 7.56, 25.78], [0.97, 9.77, 24.93], [0.53, 5.47, 24.9], [4.06, 3.6, 36.06], [1.58, 3.4, 36.09], [3.02, 5.62, 35.17], [2.6, 1.29, 35.07], [4.98, 5.1, 33.47], [3.36, 3.22, 33.58], [6.04, 3.06, 32.52], [2.31, 5.3, 32.53], [4.09, 3.6, 30.97], [1.58, 3.41, 30.97], [3.05, 5.65, 29.97], [2.64, 1.33, 29.96], [5.01, 5.1, 28.4], [3.37, 3.22, 28.42], [6.03, 3.07, 27.34], [2.3, 5.29, 27.48], [4.03, 3.61, 25.87], [1.54, 3.4, 25.75], [3.0, 5.68, 24.9], [2.59, 1.3, 24.73], [8.19, 5.67, 36.06], [5.72, 5.47, 36.09], [7.16, 7.69, 35.17], [6.74, 3.36, 35.07], [9.12, 7.17, 33.47], [7.5, 5.29, 33.58], [10.18, 5.13, 32.52], [6.45, 7.37, 32.53], [8.22, 5.67, 30.97], [5.72, 5.48, 30.97], [7.18, 7.72, 29.95], [6.78, 3.4, 29.96], [9.13, 7.17, 28.41], [7.51, 5.29, 28.41], [10.16, 5.13, 27.38], [6.44, 7.36, 27.44], [8.16, 5.68, 25.83], [5.68, 5.48, 25.73], [7.18, 7.69, 24.63], [6.75, 3.37, 24.83], [10.26, 1.53, 36.06], [7.79, 1.33, 36.09], [9.23, 3.55, 35.17], [8.81, 9.57, 35.07], [0.84, 3.03, 33.47], [9.57, 1.15, 33.58], [1.9, 0.99, 32.52], [8.52, 3.24, 32.53], [10.29, 1.53, 30.97], [7.79, 1.34, 30.97], [9.26, 3.58, 29.96], [8.84, 9.61, 29.97], [0.86, 3.02, 28.39], [9.58, 1.16, 28.42], [1.9, 0.99, 27.31], [8.51, 3.23, 27.44], [10.24, 1.53, 25.83], [7.73, 1.32, 25.8], [9.25, 3.6, 24.88], [8.81, 9.59, 24.86], [6.12, 9.81, 36.06], [3.65, 9.61, 36.09], [5.09, 1.48, 35.17], [4.67, 7.5, 35.07], [7.05, 0.96, 33.47], [5.43, 9.42, 33.58], [8.11, 9.27, 32.52], [4.38, 1.17, 32.53], [6.15, 9.81, 30.97], [3.65, 9.62, 30.97], [5.12, 1.51, 29.96], [4.71, 7.54, 29.96], [7.07, 0.96, 28.4], [5.45, 9.42, 28.4], [8.08, 9.26, 27.35], [4.37, 1.15, 27.46], [6.11, 9.75, 25.77], [3.6, 9.62, 25.74], [5.08, 1.53, 24.97], [4.66, 7.5, 24.84]], "relaxed_positions_A": [[0.0, 0.0, 7.14], [2.59, 2.59, 7.11], [2.6, 2.6, 10.78], [5.17, 0.0, 10.78], [0.0, 0.0, 14.44], [2.59, 2.59, 14.44], [2.58, 2.51, 18.15], [10.26, 0.01, 18.07], [10.17, 0.03, 21.68], [2.61, 2.33, 21.93], [0.0, 5.18, 7.14], [2.59, 7.76, 7.11], [2.6, 7.77, 10.78], [5.17, 5.17, 10.78], [0.0, 5.17, 14.44], [2.59, 7.76, 14.44], [2.57, 7.78, 18.02], [0.0, 5.12, 18.04], [0.15, 5.23, 21.62], [2.51, 7.85, 21.52], [5.17, 0.0, 7.14], [7.76, 2.59, 7.11], [7.77, 2.6, 10.78], [10.34, 0.0, 10.78], [5.17, 0.0, 14.44], [7.76, 2.59, 14.44], [7.71, 2.62, 18.14], [5.21, -0.01, 18.14], [5.21, 10.14, 21.87], [7.73, 2.82, 22.01], [5.17, 5.18, 7.14], [7.76, 7.76, 7.11], [7.77, 7.77, 10.78], [10.34, 5.17, 10.78], [5.17, 5.17, 14.44], [7.76, 7.76, 14.44], [7.72, 7.7, 18.07], [5.12, 5.14, 18.14], [5.0, 5.16, 21.86], [7.69, 7.57, 21.7], [1.96, 7.71, 36.07], [9.83, 7.51, 36.1], [0.92, 9.73, 35.18], [0.5, 5.4, 35.08], [2.88, 9.21, 33.48], [1.26, 7.33, 33.59], [3.94, 7.17, 32.53], [0.21, 9.41, 32.54], [1.99, 7.71, 30.98], [9.83, 7.52, 30.98], [0.95, 9.77, 29.98], [0.54, 5.44, 29.98], [2.93, 9.27, 28.38], [1.3, 7.36, 28.44], [3.99, 7.2, 27.38], [0.23, 9.45, 27.47], [1.99, 7.76, 25.94], [9.82, 7.56, 25.77], [0.98, 9.79, 24.95], [0.56, 5.48, 24.91], [4.03, 3.57, 36.07], [1.55, 3.37, 36.1], [2.99, 5.59, 35.18], [2.57, 1.27, 35.08], [4.95, 5.07, 33.48], [3.33, 3.19, 33.59], [6.01, 3.03, 32.53], [2.28, 5.28, 32.54], [4.06, 3.57, 30.98], [1.55, 3.38, 30.98], [3.02, 5.63, 29.97], [2.6, 1.31, 29.96], [5.01, 5.11, 28.39], [3.36, 3.23, 28.41], [6.04, 3.08, 27.36], [2.32, 5.31, 27.45], [4.05, 3.63, 25.86], [1.58, 3.4, 25.71], [3.02, 5.7, 24.92], [2.6, 1.31, 24.72], [8.16, 5.64, 36.07], [5.69, 5.44, 36.1], [7.13, 7.66, 35.18], [6.71, 3.33, 35.08], [9.09, 7.14, 33.48], [7.47, 5.26, 33.59], [10.15, 5.1, 32.53], [6.42, 7.34, 32.54], [8.19, 5.64, 30.98], [5.69, 5.45, 30.98], [7.15, 7.69, 29.96], [6.74, 3.38, 29.97], [9.14, 7.19, 28.39], [7.51, 5.29, 28.41], [10.18, 5.14, 27.39], [6.47, 7.37, 27.42], [8.19, 5.7, 25.84], [5.71, 5.47, 25.73], [7.2, 7.72, 24.68], [6.77, 3.37, 24.82], [10.23, 1.5, 36.07], [7.76, 1.3, 36.1], [9.2, 3.52, 35.18], [8.78, 9.54, 35.08], [0.81, 3.0, 33.48], [9.54, 1.12, 33.59], [1.87, 0.96, 32.53], [8.49, 3.21, 32.54], [10.26, 1.51, 30.98], [7.76, 1.31, 30.98], [9.23, 3.56, 29.95], [8.81, 9.58, 29.97], [0.86, 3.04, 28.36], [9.57, 1.16, 28.41], [1.91, 1.0, 27.31], [8.52, 3.24, 27.41], [10.25, 1.56, 25.83], [7.76, 1.32, 25.79], [9.28, 3.63, 24.87], [8.83, 9.59, 24.9], [6.09, 9.78, 36.07], [3.62, 9.58, 36.1], [5.06, 1.45, 35.18], [4.64, 7.47, 35.08], [7.02, 0.93, 33.48], [5.4, 9.4, 33.59], [8.08, 9.24, 32.53], [4.35, 1.14, 32.54], [6.12, 9.78, 30.98], [3.62, 9.59, 30.98], [5.09, 1.49, 29.97], [4.67, 7.52, 29.98], [7.07, 0.98, 28.38], [5.44, 9.42, 28.39], [8.09, 9.27, 27.37], [4.38, 1.17, 27.43], [6.13, 9.79, 25.78], [3.62, 9.63, 25.72], [5.09, 1.55, 24.96], [4.68, 7.51, 24.86]], "largest_force_eV_per_A": 0.014}, "run_times": ["structure search with the learned potential PET-MAD and D3 (140 atoms): 122 s on 16 vCPUs (AMD EPYC).", "r²SCAN+rVV10 potentials and edges of a bulk crystal in our DFT code (2 atoms): 3 s on 16 vCPUs (AMD EPYC).", "HSE06 band edges of a bulk crystal in our DFT code (2 atoms): 5 s on 16 vCPUs (AMD EPYC).", "r²SCAN+rVV10 relaxation of a slab in our DFT code, 3 runs (40 to 140 atoms): 25 to 391 s each on 16 vCPUs (Intel Xeon).", "r²SCAN+rVV10 single point of a slab in our DFT code, 3 runs (40 to 140 atoms): 66 to 482 s each on 16 vCPUs (Intel Xeon)."]}